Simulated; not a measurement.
{"formula": "Ca2Ag3AlGe4", "space_group": "P-4m2", "property": "orbital make-up of the electronic states", "method": {"name": "r²SCAN, with Löwdin's projections of the states", "program": "our DFT code", "known_error": "In our tests on 61 crystals, our DFT code and VASP agreed within 0.05 eV on a centre and 1 point on a share nine times in ten, but another choice of orbitals often changes a share by 10 to 60% of itself, and typically moves a centre by 0.1 eV, or by 0.3 for an early metal's d and 0.7 for a metal's p."}, "notes": ["Our DFT code projects the states on free atoms' orbitals, made orthogonal by Löwdin's method, and our own script averages over energy, so counts and shares are approximate.", "A shell's centre is the mean energy of the middle 80% of its filled states, over all its element's atoms, and its marks are the means around their 10% and 90% points. Its count includes its share of the bonds, so a formally empty shell has one too.", "Energies are from the Fermi level, and states are counted down to −12 eV, or −17 for Al 3p, Ge 4s and Ge 4p. A shell may have gaps between its marks, so its centre is a mean and needn't be a level. Weight in a distant band can pull a mark far out, and the centre too.", "Densities of states are of both spins, and are converged to about 5%, except beside narrow peaks and in dips. Those at the Fermi level are averaged over about 0.1 eV, so beside a steep edge they take in its tail.", "The rest of the states lies in shells that aren't named, such as most elements' outer s, or in no orbital, as between the atoms. Most metals' empty p shells aren't projected on, so their neighbours' counts and shares take in part of that weight.", "The empty d shell of Ca is projected on for the shares, and not for the counts.", "The d shell of Ca is wide enough to take in part of the neighbours' states, so its weight at the Fermi level can be too high."], "values": {"filled_shells": {"Ag 4d": {"electrons_per_atom": 9.8, "centre_eV": -5.55, "lower_mark_eV": -6.3, "upper_mark_eV": -4.2}, "Al 3p": {"electrons_per_atom": 2.2, "centre_eV": -4.52, "lower_mark_eV": -9.7, "upper_mark_eV": -1.4}, "Ge 4s": {"electrons_per_atom": 1.6, "centre_eV": -8.57, "lower_mark_eV": -10.8, "upper_mark_eV": -2.9}, "Ge 4p": {"electrons_per_atom": 3.3, "centre_eV": -3.02, "lower_mark_eV": -6.7, "upper_mark_eV": -0.7}}, "states_at_the_fermi_level_per_eV_per_atom": 0.22, "mean_states_per_eV_per_atom_in_ranges_from_the_fermi_level": {"−1.5 to 0 eV": 0.37, "−0.3 to 0 eV": 0.25, "0 to 0.3 eV": 0.21, "0 to 1.5 eV": 0.22}, "shares_at_the_fermi_level_percent": {"Ge 4p": 59, "Ca 3d": 14, "Ag 4d": 9, "Ge 4s": 8, "Al 3p": 2, "the rest": 9}, "states_at_the_fermi_level_per_eV_per_atom_of_its_element": {"Ca 3d": 0.15, "Ag 4d": 0.064, "Al 3p": 0.039, "Ge 4s": 0.043, "Ge 4p": 0.33}}, "structure": {"cell": {"a": 4.185, "c": 11.591}, "sites": [["Ca", "2g", 0, 0.5, 0.2462], ["Ag", "1a", 0, 0, 0], ["Ag", "2g", 0, 0.5, 0.6443], ["Al", "1b", 0.5, 0.5, 0], ["Ge", "1c", 0.5, 0.5, 0.5], ["Ge", "1d", 0, 0, 0.5], ["Ge", "2g", 0, 0.5, 0.862]], "relaxed_in": "r²SCAN", "starting_structure": "a guess, made by putting other elements into a known structure and scaling its cell"}, "ground_state": {"method": "r²SCAN", "program": "our DFT code", "energy_above_hull_meV_per_atom": 71, "magnetic_order": "none"}, "notes_on_the_results": {"notes": ["Within 1.5 eV of the Fermi level the density of states, per eV and atom and averaged over about 0.1 eV, is highest (0.62) at the upper end of that range. Within 1.5 eV of the Fermi level it is lowest (0.082) at +0.95 eV."]}, "run_times": {"this_property": ["Our DFT code, r²SCAN single point with density of states, 2 runs (10 atoms, 243 k-points, 1,536-point k-mesh for the density of states): 22 to 30 s each on 16 vCPUs (AMD EPYC).", "Of these, the runs added for the analysis of the shells (methods run: r²SCAN) used 5.9 vCPU-minutes.", "Of these, the runs added for the analysis of the Fermi level (methods run: r²SCAN) used 8.0 vCPU-minutes.", "A calculation may also rest on runs that weren't added for it."]}}